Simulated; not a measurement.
{"material": "Pm-3m ErMg(110) on F-43m BP(110)", "family": "metals on semiconductors and insulators", "design": {"substrate": "BP", "film": "ErMg", "fit": 1}, "method": "One abrupt interface between two stoichiometric slabs in vacuum, at 0 K, with the film strained to the substrate. Indices are on the axes of each space group's standard setting. Each crystal was relaxed beforehand in r²SCAN+rVV10 in VASP. The learned potential PET-MAD ranked its faces and endings, and with D3 chose the arrangement, and but for magnetic metals and some other magnets set the film's thinning and inner displacements and each slab's far face, which DFT holds as they are. r²SCAN+rVV10 in our DFT code (PAW, 480 eV, dipole correction) relaxed up to 6 Å on each side of the interface, and the same atoms of each slab alone, for up to three pairs of endings. The values are those of the pair with the highest work of separation less the cost of its two cuts, which is the potential's less what the bare slabs gain in DFT. Band edges are those of the unstrained bulk crystals in HSE06, plus any spin–orbit shift from r²SCAN in VASP, lined up by the atoms' potentials in each slab's middle, and followed to the interface along any field there.", "check_against_measurements": {"summary": "The barriers were compared with published measurements on 249 pairs, whatever face was measured and with a pair's two barriers related by its measured gap, and were 0.45 eV off for electrons and 0.53 for holes (root mean square), with the largest misses on wide gaps. Their differences between two substrates under one metal beat predicting none, though for electrons only narrowly without the gaps of over 5 eV, but those between two metals on one substrate didn't: they were 0.44 eV off against 0.38, though 70% of those measured at 0.2 eV or more had the right sign. The works were compared with those of 62 pairs, mostly from liquid drops on ceramics or glass and then raised by 28% (the median by which the solid metals' calculated surface energies exceed their liquids' measured surface tensions), and were 0.76 J/m² too high on average, most of all on nitrides, SiC and diamond, and their differences were worse than predicting none (1.04 against 0.54 J/m²). The dipole is unchecked. Where two metals' barriers were calculated to differ by 0.65 eV or more, the measured difference was typically a third of that, so a ranking of metals is the calculation's, and may not hold in real contacts. The 25 electron barriers that were calculated at 0.6 eV or less, with 1.5 eV or more for holes, were 0.5 eV too low on average. About a fifth of the library was added after this comparison: most of its magnets, ordered alloys and semimetals, every crystal of over 24 atoms, and those with Pr, Nd or a noble gas. Eleven electron barriers with those metals, seven of them Cr's, were then 0.77 eV off, or 0.43 without Cr on BN, which was 2.2 eV too low. Three more were stopped unfinished.", "properties": {"electron barrier": {"bar": "missed, with an error in a change of substrate of 0.63 eV, against a bar of 0.40 and 1.31 for predicting no change", "least_change_taken_as_resolved": "0.65 eV"}, "hole barrier": {"bar": "missed, with an error in a change of substrate of 0.80 eV, against a bar of 0.40 and 1.71 for predicting no change", "least_change_taken_as_resolved": "0.8 eV"}}, "failed": {"a barrier's change between two metals on one substrate": "an error of 0.44 eV, against a bar of 0.40 and 0.38 for predicting no change", "work of separation": "an error in a change of 1.04 J/m², against a bar of 0.45 and 0.54 for predicting no change"}}, "known_limit": "Against measurements of liquid metals on crystals with a gap, this method's works of separation did worse than predicting no change. They are those of ideal, clean faces, and can be many times the measured ones, above all on diamond, SiC and nitrides. Where our DFT code holds a lanthanide's 4f shell in the core, it uses pslibrary's PAW files with an added f projector. That projector was set by agreement with VASP, so a repeat in VASP isn't wholly independent. Our DFT code often warns that a k-mesh, which is shifted off Γ, lacks the crystal's symmetry. For 107 bulk crystals with that warning, the HSE06 gaps were within 0.1 eV of VASP's. Its effect on the slabs is untested.", "warnings": ["The 4f electrons of Er are held in the core, as for a trivalent atom, by pslibrary's PAW files with an added f projector that was set by agreement with VASP.", "Nothing tests how far the two crystals would react in time, or whether this interface could be grown. Other faces, endings or oxygen contents can give very different values."], "substrate": {"formula": "BP", "space_group": "F-43m", "lattice_lengths_A": [4.527, 4.527, 4.527], "face": "(110)", "cells_in_the_ending": 1, "outer_planes_before_relaxing": "BP, BP at 1.6 Å", "on_the_relaxed_bare_face": "each element's outermost atom lies at a depth of 0.0 Å for P and 0.5 Å for B", "hse06_gap_eV": 1.95, "r2scan_rvv10_gap_without_spin_orbit_coupling_eV": 1.38, "spin_orbit_coupling_included": false, "bare_ionisation_energy_eV": 6.09, "bare_electron_affinity_eV": 4.14}, "film": {"formula": "ErMg", "space_group": "Pm-3m", "lattice_lengths_A": [3.749, 3.749, 3.749], "face": "(110)", "cells_in_the_ending": 1, "outer_planes_before_relaxing": "ErMg, ErMg at 2.7 Å", "on_the_relaxed_bare_face": "each element's outermost atom lies at a depth of 0.0 Å for Mg and 0.3 Å for Er", "note": "The lattice lengths are the unstrained crystal's, and the bare levels the strained film's.", "bare_work_function_eV": 3.84}, "fit": "3 cells of ErMg(110) on 4 of BP(110), with [1-11] along [1-10], in 58.0 Å² and 142 atoms; the film is strained by −1.4% and −1.4% in the plane and +0.7% along its normal", "values": {"electron_barrier_eV": 1.33, "hole_barrier_eV": 0.62, "work_of_separation_J_per_m2": 2.97, "shortest_distance_across_A": 2.35, "interface_dipole_eV": -1.63}, "standard_errors": {}, "definitions": {"electron_barrier_eV": "The substrate's conduction edge less the Fermi level.", "hole_barrier_eV": "The Fermi level less the substrate's valence edge.", "work_of_separation_J_per_m2": "The energy to part the interface into two relaxed slabs, with the film still strained.", "shortest_distance_across_A": "The shortest distance between an atom of the substrate and one of the film.", "interface_dipole_eV": "How far joining raises the film's levels against the substrate's, from where a common vacuum level puts them."}, "search": ["the learned potential PET-MAD, with D3's dispersion, relaxed 32 placings, and has a work of separation of 2.89 J/m² for this one", "BP ends, before relaxing and in one cell of its face, in BP, BP at 1.6 Å", "ErMg ends, before relaxing and in one cell of its face, in ErMg, ErMg at 2.7 Å", "the potential has no spin, and was given Y in place of Er"], "other_endings": [], "bonding": "shortest distance across 2.35 Å (Mg–B, the film's atom first); contacts within 1.17 times their covalent radii and 0.7 Å of both atoms' shortest: Mg–B 5.2 per nm² at 2.35–2.52 Å, Er–B 8.6 per nm² at 2.48–2.91 Å, Mg–P 6.9 per nm² at 2.60–2.76 Å, Er–P 10.4 per nm² at 2.69–3.07 Å", "structure": {"cell_A": [[6.402, 0.0, 0.0], [0.0, 9.054, 0.0], [0.0, 0.0, 48.0]], "symbols": "B P B P B P B P B P B P B P B P B P B P B P B P B P B P B P B P B P B P B P B P B P B P B P B P B P B P B P B P B P B P B P B P B P B P B P B P B P B P B P B P B P B P B P B P B P B P B P B P B P B P B P B P B P B P B P B P Er Mg Er Mg Er Mg Er Mg Er Mg Er Mg Er Mg Er Mg Er Mg Er Mg Er Mg Er Mg Er Mg Er Mg Er Mg", "substrate_atoms": 112, "positions_from_the_learned_potential_A": [[1.6, 2.03, 7.54], [0.0, 1.09, 7.07], [0.0, 0.0, 8.79], [1.6, 3.43, 8.81], [1.6, 2.26, 10.42], [0.0, 1.13, 10.41], [0.0, 0.0, 12.01], [1.6, 3.4, 12.01], [1.6, 2.26, 13.61], [0.0, 1.13, 13.61], [0.0, 0.0, 15.21], [1.6, 3.4, 15.21], [1.6, 2.26, 16.81], [0.0, 1.13, 16.81], [0.0, 0.0, 18.41], [1.6, 3.4, 18.41], [1.6, 2.26, 20.01], [0.0, 1.13, 20.01], [0.0, 0.0, 21.61], [1.6, 3.4, 21.61], [1.6, 2.26, 23.2], [6.4, 1.13, 23.21], [6.4, 9.04, 24.81], [1.6, 3.4, 24.79], [1.59, 2.25, 26.35], [6.4, 1.13, 26.39], [0.03, 0.08, 27.98], [1.54, 3.36, 27.95], [1.6, 6.56, 7.54], [0.0, 5.61, 7.07], [0.0, 4.53, 8.79], [1.6, 7.95, 8.81], [1.6, 6.79, 10.42], [0.0, 5.66, 10.41], [0.0, 4.53, 12.01], [1.6, 7.92, 12.01], [1.6, 6.79, 13.61], [0.0, 5.66, 13.61], [0.0, 4.53, 15.21], [1.6, 7.92, 15.21], [1.6, 6.79, 16.81], [0.0, 5.66, 16.81], [0.0, 4.53, 18.41], [1.6, 7.92, 18.41], [1.6, 6.79, 20.01], [0.0, 5.66, 20.01], [0.0, 4.53, 21.61], [1.6, 7.92, 21.61], [1.6, 6.79, 23.21], [6.4, 5.67, 23.21], [0.0, 4.54, 24.81], [1.6, 7.91, 24.82], [1.6, 6.78, 26.42], [6.4, 5.66, 26.43], [0.0, 4.55, 28.0], [1.63, 7.97, 28.0], [4.8, 2.03, 7.54], [3.2, 1.09, 7.07], [3.2, 0.0, 8.79], [4.8, 3.43, 8.81], [4.8, 2.26, 10.42], [3.2, 1.13, 10.41], [3.2, 0.0, 12.01], [4.8, 3.4, 12.01], [4.8, 2.26, 13.61], [3.2, 1.13, 13.61], [3.2, 0.0, 15.21], [4.8, 3.4, 15.21], [4.8, 2.26, 16.81], [3.2, 1.13, 16.81], [3.2, 0.0, 18.41], [4.8, 3.4, 18.41], [4.8, 2.26, 20.01], [3.2, 1.13, 20.01], [3.2, 0.0, 21.61], [4.8, 3.4, 21.61], [4.8, 2.26, 23.21], [3.2, 1.13, 23.22], [3.2, 9.05, 24.82], [4.8, 3.41, 24.79], [4.8, 2.26, 26.36], [3.2, 1.14, 26.43], [3.22, 0.06, 28.02], [4.79, 3.4, 27.98], [4.8, 6.56, 7.54], [3.2, 5.61, 7.07], [3.2, 4.53, 8.79], [4.8, 7.95, 8.81], [4.8, 6.79, 10.42], [3.2, 5.66, 10.41], [3.2, 4.53, 12.01], [4.8, 7.92, 12.01], [4.8, 6.79, 13.61], [3.2, 5.66, 13.61], [3.2, 4.53, 15.21], [4.8, 7.92, 15.21], [4.8, 6.79, 16.81], [3.2, 5.66, 16.81], [3.2, 4.53, 18.41], [4.8, 7.92, 18.41], [4.8, 6.79, 20.01], [3.2, 5.66, 20.01], [3.2, 4.53, 21.61], [4.8, 7.92, 21.61], [4.8, 6.79, 23.22], [3.2, 5.66, 23.22], [3.2, 4.53, 24.82], [4.79, 7.91, 24.83], [4.8, 6.78, 26.45], [3.19, 5.64, 26.47], [3.16, 4.48, 28.04], [4.84, 7.95, 28.07], [2.65, 2.32, 40.77], [5.85, 2.32, 40.93], [4.77, 0.82, 38.22], [3.71, 3.84, 38.13], [2.63, 2.33, 35.47], [5.84, 2.33, 35.47], [4.84, 0.85, 32.83], [3.75, 3.87, 32.78], [3.06, 2.34, 29.96], [6.25, 2.18, 29.74], [4.78, 5.34, 40.77], [1.58, 5.34, 40.93], [0.5, 3.83, 38.22], [5.84, 6.85, 38.13], [4.77, 5.35, 35.47], [1.57, 5.35, 35.47], [0.53, 3.84, 32.69], [5.7, 6.78, 32.88], [4.81, 5.43, 29.93], [1.64, 5.51, 29.66], [0.51, 8.36, 40.77], [3.72, 8.36, 40.93], [2.64, 6.85, 38.22], [1.57, 0.82, 38.13], [0.5, 8.37, 35.47], [3.7, 8.37, 35.47], [2.55, 6.82, 32.8], [1.69, 0.88, 32.69], [0.26, 8.31, 30.32], [3.44, 8.33, 30.24]], "relaxed_positions_A": [[1.6, 2.03, 7.54], [0.0, 1.09, 7.07], [0.0, 0.0, 8.79], [1.6, 3.43, 8.81], [1.6, 2.26, 10.42], [0.0, 1.13, 10.41], [0.0, 0.0, 12.01], [1.6, 3.4, 12.01], [1.6, 2.26, 13.61], [0.0, 1.13, 13.61], [0.0, 0.0, 15.21], [1.6, 3.4, 15.21], [1.6, 2.26, 16.81], [0.0, 1.13, 16.81], [0.0, 0.0, 18.41], [1.6, 3.4, 18.41], [1.6, 2.26, 20.01], [0.0, 1.13, 20.01], [0.0, 0.0, 21.61], [1.6, 3.4, 21.61], [1.6, 2.26, 23.21], [6.4, 1.13, 23.22], [6.4, 9.04, 24.82], [1.6, 3.4, 24.8], [1.59, 2.25, 26.36], [6.4, 1.13, 26.42], [0.02, 0.08, 28.03], [1.53, 3.35, 27.95], [1.6, 6.56, 7.54], [0.0, 5.61, 7.07], [0.0, 4.53, 8.79], [1.6, 7.95, 8.81], [1.6, 6.79, 10.42], [0.0, 5.66, 10.41], [0.0, 4.53, 12.01], [1.6, 7.92, 12.01], [1.6, 6.79, 13.61], [0.0, 5.66, 13.61], [0.0, 4.53, 15.21], [1.6, 7.92, 15.21], [1.6, 6.79, 16.81], [0.0, 5.66, 16.81], [0.0, 4.53, 18.41], [1.6, 7.92, 18.41], [1.6, 6.79, 20.01], [0.0, 5.66, 20.01], [0.0, 4.53, 21.61], [1.6, 7.92, 21.61], [1.6, 6.79, 23.22], [6.4, 5.66, 23.22], [0.0, 4.54, 24.81], [1.6, 7.92, 24.83], [1.6, 6.78, 26.44], [6.4, 5.67, 26.44], [-0.0, 4.55, 28.01], [1.64, 7.97, 28.0], [4.8, 2.03, 7.54], [3.2, 1.09, 7.07], [3.2, 0.0, 8.79], [4.8, 3.43, 8.81], [4.8, 2.26, 10.42], [3.2, 1.13, 10.41], [3.2, 0.0, 12.01], [4.8, 3.4, 12.01], [4.8, 2.26, 13.61], [3.2, 1.13, 13.61], [3.2, 0.0, 15.21], [4.8, 3.4, 15.21], [4.8, 2.26, 16.81], [3.2, 1.13, 16.81], [3.2, 0.0, 18.41], [4.8, 3.4, 18.41], [4.8, 2.26, 20.01], [3.2, 1.13, 20.01], [3.2, 0.0, 21.61], [4.8, 3.4, 21.61], [4.8, 2.26, 23.21], [3.2, 1.13, 23.22], [3.2, 9.05, 24.84], [4.8, 3.41, 24.8], [4.81, 2.26, 26.36], [3.2, 1.14, 26.45], [3.22, 0.06, 28.06], [4.8, 3.38, 27.98], [4.8, 6.56, 7.54], [3.2, 5.61, 7.07], [3.2, 4.53, 8.79], [4.8, 7.95, 8.81], [4.8, 6.79, 10.42], [3.2, 5.66, 10.41], [3.2, 4.53, 12.01], [4.8, 7.92, 12.01], [4.8, 6.79, 13.61], [3.2, 5.66, 13.61], [3.2, 4.53, 15.21], [4.8, 7.92, 15.21], [4.8, 6.79, 16.81], [3.2, 5.66, 16.81], [3.2, 4.53, 18.41], [4.8, 7.92, 18.41], [4.8, 6.79, 20.01], [3.2, 5.66, 20.01], [3.2, 4.53, 21.61], [4.8, 7.92, 21.61], [4.8, 6.79, 23.22], [3.2, 5.66, 23.23], [3.2, 4.53, 24.83], [4.79, 7.91, 24.84], [4.8, 6.78, 26.47], [3.19, 5.64, 26.48], [3.15, 4.46, 28.07], [4.84, 7.96, 28.08], [2.65, 2.29, 40.67], [5.86, 2.29, 40.83], [4.78, 0.78, 38.12], [3.72, 3.8, 38.02], [2.64, 2.3, 35.36], [5.84, 2.3, 35.36], [4.88, 0.84, 32.76], [3.72, 3.85, 32.7], [3.08, 2.32, 29.9], [6.26, 2.1, 29.71], [4.79, 5.31, 40.67], [1.59, 5.31, 40.83], [0.51, 3.8, 38.12], [5.85, 6.82, 38.02], [4.78, 5.31, 35.36], [1.58, 5.31, 35.36], [0.5, 3.82, 32.64], [5.68, 6.76, 32.81], [4.79, 5.45, 29.85], [1.63, 5.48, 29.7], [0.52, 8.32, 40.67], [3.72, 8.33, 40.83], [2.64, 6.82, 38.12], [1.58, 0.78, 38.02], [0.51, 8.33, 35.36], [3.71, 8.33, 35.36], [2.51, 6.8, 32.78], [1.71, 0.86, 32.66], [0.31, 8.25, 30.32], [3.47, 8.34, 30.26]], "largest_force_eV_per_A": 0.035}, "run_times": ["structure search with the learned potential PET-MAD and D3 (142 atoms): 445 s on 16 vCPUs (AMD EPYC).", "r²SCAN+rVV10 potentials and edges of a bulk crystal in our DFT code (2 atoms): 6 s on 16 vCPUs (Intel Xeon).", "HSE06 band edges of a bulk crystal in our DFT code (2 atoms): 7 s on 16 vCPUs (Intel Xeon).", "r²SCAN+rVV10 relaxation of a slab in our DFT code, 3 runs (30 to 142 atoms): 91 to 440 s each on 16 vCPUs (Intel Xeon).", "r²SCAN+rVV10 single point of a slab in our DFT code, 3 runs (30 to 142 atoms): 62 to 306 s each on 16 vCPUs (Intel Xeon)."]}